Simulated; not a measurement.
{"film": "amorphous In–Ga–Zn oxide (In:Ga:Zn = 1:1:4)", "defect": "a doubly ionised oxygen vacancy", "series": "Oxygen vacancies in whole cells of amorphous In–Ga–Zn oxides, from film to film", "method": "Plane-wave PAW DFT in our DFT code, at the one k-point (¼, ¼, ¼) and at the film's own fixed lattice. r²SCAN found the structures, with the middle of a smooth cutoff at 330 eV in the searches and then at 540 eV. HSE06, DD-PBE0 and HISS are single points at those structures, at 510 eV. DD-PBE0 has 1/ε∞ = 0.272 of exact exchange, by the film's calculated ε∞, and HISS is a double range-separated hybrid. An even number of electrons was relaxed without spin, and then tested for a lower magnetic state in r²SCAN, but not in the hybrids. \"HSE06, relaxed\" has each structure converged again in HSE06. The search alone was at the k-point (½, ½, ½). A site is named by the metals about its O in the perfect film. A vacancy's site is the O's place that is left over when all O are matched to those by the least movement. The vacancy was relaxed at every O, and again with each near O halfway into it. Further starts came from a learned potential, which relaxed nine hard shakes at every O, and annealed the 16 lowest sites for 16 ps at up to 900 K. The neutral vacancy was relaxed at every O and about the lowest ionised forms, with metals drawn together, but had no anneal of its own, which may raise the level. A neutral form counts only if it keeps its electrons, though one that gives them to the conduction band may lie lower. A minimum or a hop wasn't kept if its atoms that move over 0.5 Å (16 or more, for a neutral form) form a chain across the cell, and so join their own images. A glass can relax for good when it's disturbed. So at low or limiting minima the defect was undone and the film relaxed, and any gain of over 0.05 eV was added back there, and at each minimum that is nearer to that film than to the first. That test can miss a gain, so a low site may still owe some of its depth to one. It can also find a gain that a form hadn't taken, which puts that form too high. A vacancy's O was put back in its own place and in other holes, 24 of them for the lowest sites. Hops between those minima were then tried in rounds, the likeliest to carry the flow first, by nudged elastic bands, and each saddle was converged and relaxed down both sides. It gets the lesser of their gains, and lies no lower than either. A converged elastic band also joins its own ends, at its top, and a low one that failed to was run longer, with twice the images. A band can step over a narrow saddle or a gain, or pass through a minimum or a hop that spans the cell, and so may join its ends too low. A minimum's chain across the cell was counted from the first film. But once the search had ended, up to two refused minima of charge +2 were tested further, if they lay over 0.05 eV under the lowest and had no chain as counted from a film that had relaxed for good. Each was kept if it stayed that low after more tests for a gain, and also after allowing for its change against plain vacancies in a cell four times as large. A gain that those tests found was also added back at any kept minimum that is nearer to its film than to every earlier one. The long-range barrier is the top of the lowest way that was found from a site to its own periodic image, over the cell's lowest site, without the zero-point energy. The diffusivity D is that of one defect in equilibrium on the whole periodic network, as the mean of three axes. The search aims at the lowest way in any direction, so D is often that of one channel, which repeats from cell to cell. Rates are from harmonic transition-state theory with quantum modes and no thermal expansion, times Skodje and Truhlar's tunnelling factor for a parabolic barrier. A prefactor is one saddle's rate divided by exp(−barrier/kT), so it includes the zero-point energy, which the barrier leaves out. Every method's rate has r²SCAN's prefactor, in which any other mode within 15 cm⁻¹ of zero counts as 15. The modes are the whole cell's, at the search's settings. A site's share of the time includes its vibrations' free energy, and a rate from the lowest site counts only for that site's share. Only the sites and saddles that matter most were converged at 540 eV, and have their own hybrids and modes. The rest keep the search's energies, moved as those moved on average, though a hybrid can reorder them by a few tenths of an eV. A linear fit of ours, of the hybrids' energies to interatomic distances, then picked any further minima of charge +2 that a hybrid might put under the lowest, and up to three of those were converged too. One was passed over if it lay in another relaxed film, or if its own or a neighbour's undoing showed a gain in r²SCAN, or by that fit one of over half its depth in a hybrid. No value is the fit's. It also picked saddles to converge, where their assumed heights made a hybrid's way across seem too low or too high. A step's free energy is never taken as lower than that of either end. Where unconverged minima more than halved D in that way, the weightiest were converged too. A missed hop would make D too low, and a missed deeper site too high. A real film also has rarer and deeper sites than one cell, and other defects that trap, so fewer defects should move more slowly there. A formation energy has the Fermi level at the same method's conduction edge, with the atoms at rest, counts O from ½O₂ and H from ½H₂, and has Kumagai and Oba's correction for a charge's images, as the mean over the cell's converged structures at that charge. The level is the Fermi level at which the lowest forms that were found at the two charges tie, wherever they lie in the cell. It's counted from that edge, so one in the gap is negative. D is the vacancy's, as the net flow of O that it carries, and not a tracer's. D at the edge is for the Fermi level at the conduction edge, if the ionised vacancy freely becomes the cell's lowest neutral one, which is assumed not to move. That one's hops would raise it, and a lower neutral form would lower it. It leaves out the charge +1, and the change in vibrations between those two. In, Ga and Zn count as bonded to O within 2.65, 2.35 and 2.5 Å, and to H within 2.45, 2.2 and 2.25. A bond to O is broken or made if it passes that by 0.15 Å on both sides.", "film's_making": "The film is modelled by 6 cubic, periodic and stoichiometric cells of 156 atoms, with no surface and no hydrogen of their own. A learned potential cooled each from a melt, at 10 K/ps from 1,900 to 700 K, at no pressure. 2 more of this film's cells were dropped for beginning to crystallise. r²SCAN relaxed the cells to zero pressure, though a cube keeps a shear stress of about 1 GPa, and aged them: it put a vacancy (neutral, and +2) or a proton at each O, or a hydride beside each metal atom, relaxed, undid that and relaxed again, and kept any form that was over 0.04 eV lower with no O–O or metal–metal bond. A wider search can still find lower ones. A sputtered or ALD film isn't made so, and its structure may differ.", "known_errors": "An ionised vacancy's change fills much of so small a cell, so one cell's figures are rough. In six cells of different compositions, r²SCAN's search went on with more starts at every O, about 65% more hops and a longer anneal at 1,000 K. That found a lower way across in three, by 0.10 to 0.32 eV, and moved the barrier by 0.13 eV (root mean square; 9%) and D at 300 °C by 0.9 of a decade. In 12 cells the lowest site and the two weightiest saddles were converged again in a cell eight times as large, in r²SCAN at the lower cutoff and with no new search. The heights of 19 saddles moved by 0.27 eV (root mean square; 19% of the mean barrier), and by up to 0.8, while 5 didn't converge. None of those cells was of lowered density. A minimum that is nearer to several relaxed films than to the first takes the greatest of their gains, which may be too much. At the search's own sites every method takes r²SCAN's gain, which the lowest has in about a third of the cells. Some of a site's depth in a hybrid may be a gain of the film's that r²SCAN lacks. The remaining tests were of single hops in such films. At the full cutoff and with opposite finite differences, 12 hops' r²SCAN prefactors moved by 0.08 of a decade (root mean square; 20%), but the harmonic approximation itself wasn't tested. At the same structures, 31 r²SCAN barriers differed in VASP by 0.05 eV (root mean square; 6%). Against the RPA at the same structures, 36 barriers of defects with H were on average 12% lower in r²SCAN, and 7 to 8% in HSE06 and DD-PBE0, while HISS's scattered by 12%. For 24 of bare vacancies, the root mean square difference was 5% in HSE06 and DD-PBE0, 10% in r²SCAN and 14% in HISS.", "lab_check": "We found no measured barrier or rate that is known to be this defect's, so these values are unchecked. Models of films' anneals and transistors' drift that were built on like calculations have missed their tests against measurements.", "cell": {"name": "cell 6", "atoms": "In12 Ga12 Zn48 O84", "side_Å": 12.51, "film's_density_g/cm³": 5.7, "defects_per_cm³": "5e+20"}, "search": "637 relaxations and 630 tried hops gave 576 minima and 328 saddles that were kept. Of those, 5 sites and 9 tops were converged at 540 eV and kept, which in r²SCAN at 300 °C have 99% of the defect's time and 66% of the resistance. The main ones are given.", "lowest_sites": [{"site": "O 149 (InGaZn2)", "film's_change": {"furthest_move": "O by 1.79 Å", "move_over_0.5_Å": "8 O, 2 Ga, 4 Zn and 1 In", "bonds_broken": "2 In–O, 1 Ga–O and 3 Zn–O", "bonds_made": "1 In–O, 1 Ga–O and 3 Zn–O"}, "over_the_lowest_eV": {"r²SCAN": 0.0, "HSE06": 0.0, "DD-PBE0": 0.0, "HISS": 0.01, "HSE06, relaxed": 0.0}, "share_of_the_defect's_time_in_r²SCAN": {"100 °C": "19%", "400 °C": "17%"}}, {"site": "O 149 (InGaZn2)", "film's_change": {"furthest_move": "O by 1.83 Å", "move_over_0.5_Å": "7 O, 2 Ga, 2 Zn and 2 In", "bonds_broken": "2 In–O, 1 Ga–O and 2 Zn–O", "bonds_made": "1 In–O, 1 Ga–O and 1 Zn–O"}, "over_the_lowest_eV": {"r²SCAN": 0.0, "HSE06": 0.04, "DD-PBE0": 0.04, "HISS": 0.03, "HSE06, relaxed": 0.04}, "share_of_the_defect's_time_in_r²SCAN": {"100 °C": "54%", "400 °C": "51%"}}, {"site": "O 149 (InGaZn2)", "film's_change": {"furthest_move": "O by 1.83 Å", "move_over_0.5_Å": "10 O, 2 Ga, 3 Zn and 2 In", "bonds_broken": "2 In–O, 1 Ga–O and 3 Zn–O", "bonds_made": "1 In–O, 1 Ga–O and 1 Zn–O"}, "over_the_lowest_eV": {"r²SCAN": 0.01, "HSE06": 0.01, "DD-PBE0": 0.01, "HISS": 0.0, "HSE06, relaxed": 0.01}, "share_of_the_defect's_time_in_r²SCAN": {"100 °C": "25%", "400 °C": "24%"}}], "lowest_way_across_in_r²SCAN": {"steps": 21, "sites": "O 123 (InGa2), O 113 (InZn3), O 138 (GaZn3), O 113 (InZn3), O 107 (In2Zn2), O 145 (GaZn3), O 118 (In2Zn2), O 145 (GaZn3), O 144 (In2Zn2), O 149 (InGaZn2), O 144 (In2Zn2), O 123 (InGa2)"}, "limiting_steps": [{"step": "the film rearranges about the defect", "top": "a saddle", "sites": ["In2Zn2"], "O_moves_Å": 1.28, "film's_change": {"furthest_move": "O by 1.28 Å", "move_over_0.5_Å": "3 O", "bonds_broken": "1 In–O and 2 Zn–O", "bonds_made": "2 Zn–O"}, "moving_O's_metals": "Ga at 1.78 Å (4 O), Ga at 1.83 Å (4 O)", "atoms_within_3.5_Å_of_the_moving_O_xyz": "O 0.00 0.00 0.00; Ga 0.95 1.26 -0.84; Ga -1.73 -0.48 -0.33; Zn -1.03 1.97 1.18; O -2.33 0.37 1.24; O -1.40 -2.30 -0.31; O 0.03 2.80 -0.41; O 2.55 1.41 0.06; In 0.13 -2.77 1.20; O 2.11 -1.95 1.08; O -2.45 0.14 -1.88; O 1.64 0.95 -2.55; Zn 0.04 -2.68 -1.76; Zn 3.11 -0.20 0.99; O -0.76 -1.81 2.88", "imaginary_wavenumber_cm⁻¹": 95, "over_the_lowest_site_eV": {"r²SCAN": 1.37, "HSE06": 1.54, "DD-PBE0": 1.55, "HISS": 1.74, "HSE06, relaxed": 1.56}, "prefactor_from_r²SCAN's_lowest_site_THz": {"100 °C": 0.65, "200 °C": 0.58, "300 °C": 0.54, "400 °C": 0.52}, "share_of_the_network's_resistance_in_r²SCAN": {"100 °C": "30%", "400 °C": "6%"}}, {"step": "O moves into the vacancy", "top": "a saddle", "sites": ["In2Zn2", "InGa2"], "O_moves_Å": 2.47, "film's_change": {"furthest_move": "O by 2.50 Å", "move_over_0.5_Å": "4 O, 1 Zn, 1 Ga and 1 In", "bonds_broken": "1 In–O, 2 Ga–O and 3 Zn–O", "bonds_made": "2 In–O, 1 Ga–O and 3 Zn–O"}, "moving_O's_metals": "Ga at 1.84 Å (4 O), In at 2.10 Å (5 O)", "atoms_within_3.5_Å_of_the_moving_O_xyz": "O 0.00 0.00 0.00; Ga -1.06 -0.46 -1.43; In 1.63 -1.04 0.81; Ga -1.45 -1.42 1.32; O -1.55 -2.13 -0.71; O -1.23 2.31 0.88; O 0.17 -2.27 1.60; In 0.20 2.91 -0.37; O -0.08 -0.47 -2.96; O -1.89 0.00 2.37; O -2.73 0.30 -1.43; O 3.09 0.38 0.67; O 1.87 -2.48 -0.82; Zn -2.77 1.67 0.10; Zn 0.17 -3.34 -0.46; Zn 1.38 -1.66 -2.61", "imaginary_wavenumber_cm⁻¹": 128, "over_the_lowest_site_eV": {"r²SCAN": 1.48, "HSE06": 1.76, "DD-PBE0": 1.77, "HISS": 1.99, "HSE06, relaxed": 1.77}, "prefactor_from_r²SCAN's_lowest_site_THz": {"100 °C": 27.0, "200 °C": 21.0, "300 °C": 19.0, "400 °C": 17.0}, "share_of_the_network's_resistance_in_r²SCAN": {"100 °C": "26%", "400 °C": "17%"}, "sets_the_barrier_in": ["r²SCAN", "HSE06", "DD-PBE0", "HISS", "HSE06, relaxed"]}, {"step": "the film rearranges about the defect", "top": "a saddle", "sites": ["InZn3"], "O_moves_Å": 1.1, "film's_change": {"furthest_move": "Zn by 1.24 Å", "move_over_0.5_Å": "1 Zn and 3 O", "bonds_broken": "1 Ga–O and 2 Zn–O", "bonds_made": "1 In–O and 1 Zn–O"}, "moving_O's_metals": "Zn at 1.93 Å (4 O), Zn at 1.93 Å (4 O), In at 2.13 Å (5 O)", "atoms_within_3.5_Å_of_the_moving_O_xyz": "O 0.00 0.00 0.00; Zn -0.84 1.53 0.84; Zn -1.10 -1.51 0.50; In 1.13 0.01 -1.81; Zn 0.83 -0.16 2.76; O 2.72 -0.89 -0.46; O -2.68 -0.99 -0.67; Ga -2.19 0.32 -2.00; O 2.15 1.80 -1.06; O -1.02 1.80 -2.24; O -0.04 -3.10 0.38; O -0.38 1.30 2.84; In 2.91 1.07 0.73; O -2.75 1.65 0.74; O -2.20 -1.13 2.20; O 0.88 -2.07 -2.43; O -0.04 3.29 0.70; In 1.88 -2.88 -0.47", "imaginary_wavenumber_cm⁻¹": 55, "over_the_lowest_site_eV": {"r²SCAN": 1.51, "HSE06": 1.73, "DD-PBE0": 1.76, "HISS": 2.03, "HSE06, relaxed": 1.74}, "prefactor_from_r²SCAN's_lowest_site_THz": {"100 °C": 75.0, "200 °C": 61.0, "300 °C": 54.0, "400 °C": 51.0}, "share_of_the_network's_resistance_in_r²SCAN": {"100 °C": "7%", "400 °C": "21%"}}], "long-range_barrier_eV": {"r²SCAN": 1.49, "HSE06": 1.76, "DD-PBE0": 1.77, "HISS": 1.99, "HSE06, relaxed": 1.77}, "its_range_across_methods": {"eV": 0.5, "percent_of_their_mean": 29}, "that_barrier_plus_the_lowest_site's_formation_energy_eV": {"r²SCAN": 3.56, "HSE06": 3.89, "DD-PBE0": 4.7, "HISS": 4.87, "HSE06, relaxed": 3.95}, "plainly_relaxed_vacancies_over_the_lowest_site_in_r²SCAN_eV": {"least": 0.24, "median": 1.56}, "level_(+2/0)_between_the_lowest_forms,_from_the_conduction_edge_eV": {"r²SCAN": 0.47, "HSE06": 0.32, "DD-PBE0": -0.05, "HISS": 0.11, "HSE06, relaxed": 0.29}, "diffusivity": {"100 °C": {"log10_of_D_in_cm²/s": {"r²SCAN": -21.7, "HSE06": -24.9, "DD-PBE0": -25.2, "HISS": -28.2, "HSE06, relaxed": -25.1}, "range_in_decades": 6.5, "log10_of_D_at_the_edge": {"r²SCAN": -21.7, "HSE06": -24.9, "DD-PBE0": -26.2, "HISS": -28.2, "HSE06, relaxed": -25.1}}, "200 °C": {"log10_of_D_in_cm²/s": {"HSE06": -20.0, "DD-PBE0": -20.2, "HISS": -22.7, "HSE06, relaxed": -20.1}, "range_in_decades": 5.1, "log10_of_D_at_the_edge": {"HSE06": -20.0, "DD-PBE0": -20.9, "HISS": -22.7, "HSE06, relaxed": -20.1}}, "300 °C": {"log10_of_D_in_cm²/s": {"r²SCAN": -14.8, "HSE06": -16.8, "DD-PBE0": -17.0, "HISS": -19.1, "HSE06, relaxed": -16.8}, "range_in_decades": 4.3, "log10_of_D_at_the_edge": {"r²SCAN": -14.8, "HSE06": -16.8, "HISS": -19.1, "HSE06, relaxed": -16.8}}, "400 °C": {"log10_of_D_in_cm²/s": {"r²SCAN": -12.8, "HSE06": -14.5, "DD-PBE0": -14.7, "HISS": -16.5, "HSE06, relaxed": -14.6}, "range_in_decades": 3.7, "log10_of_D_at_the_edge": {"r²SCAN": -12.8, "HSE06": -14.5, "DD-PBE0": -15.1, "HISS": -16.5, "HSE06, relaxed": -14.6}}}, "Arrhenius_fit_of_D": {"activation_energy_eV": {"r²SCAN": 1.48, "HSE06": 1.72, "DD-PBE0": 1.74, "HISS": 1.94, "HSE06, relaxed": 1.74}, "log10_of_D0_in_cm²/s": {"r²SCAN": -1.8, "HSE06": -1.6, "DD-PBE0": -1.7, "HISS": -2.0, "HSE06, relaxed": -1.6}}, "notes": ["The defect was undone at 85 minima of charge +2, and gains of up to 0.27 eV were added back at 13 of all 576. Without that, r²SCAN's barrier in the search would be 1.65 eV and not 1.51."], "run_times": ["rough r²SCAN relaxations of a search, in our DFT code, 251 runs (156 atoms): 51 to 790 s each on 4 vCPUs (AMD EPYC, Intel Xeon).", "rough r²SCAN searches for saddles, from guesses or nudged elastic bands, with their descents, in our DFT code, 210 runs (155 atoms): 447 to 4,370 s each on 4 vCPUs (AMD EPYC, Intel Xeon).", "rough r²SCAN nudged elastic bands with twice the images, and their saddles and descents, in our DFT code, 2 runs (155 atoms): 397 to 958 s each on 8 vCPUs (AMD EPYC).", "r²SCAN relaxation and single point, in our DFT code, 6 runs (155 atoms): 12 to 14 s each on one H200.", "single points in HSE06, DD-PBE0, HISS, with the search for lower states, in our DFT code, 14 runs (155 atoms): 34 to 35 s each on one H200.", "HSE06 relaxation and single point, in our DFT code, 6 runs (155 atoms): 18 to 19 s each on one H200.", "the whole cell's rough r²SCAN force constants, by finite differences, in our DFT code, 13 runs (155 atoms): 98 to 122 s each on one H200.", "r²SCAN saddle search and single point, in our DFT code, 8 runs (155 atoms): 12 to 15 s each on one H200.", "HSE06 saddle search and single point, in our DFT code, 7 runs (155 atoms): 22 to 33 s each on one H200.", "HSE06 saddle search and single point, in our DFT code (155 atoms): 55 s on one H100.", "the molecule O₂ in each method, in our DFT code (2 atoms): 50 s on one H200."]}